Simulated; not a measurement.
{"material": "Imma MgB₇(001) on P-3m1 TiS₂(0001)", "family": "junctions of semiconductors and insulators", "design": {"substrate": "TiS2", "film": "MgB7", "fit": 1}, "method": "One abrupt interface between two stoichiometric slabs in vacuum, at 0 K, with the film strained to the substrate. Indices are on the axes of each space group's standard setting. Each crystal was relaxed beforehand in r²SCAN+rVV10 in VASP. The learned potential PET-MAD ranked its faces and endings, and with D3 chose the arrangement, and but for magnetic metals and some other magnets set the film's thinning and inner displacements and each slab's far face, which DFT holds as they are. r²SCAN+rVV10 in our DFT code (PAW, 480 eV, dipole correction) relaxed up to 6 Å on each side of the interface, and the same atoms of each slab alone, for up to three pairs of endings. The values are those of the pair with the highest work of separation less the cost of its two cuts, which is the potential's less what the bare slabs gain in DFT. Band edges are those of the unstrained bulk crystals in HSE06, plus any spin–orbit shift from r²SCAN in VASP, lined up by the atoms' potentials in each slab's middle, and followed to the interface along any field there.", "check_against_measurements": {"summary": "The valence offsets were compared with published measurements on 103 pairs, whatever face was measured, and the conduction offsets on 40, many of them derived from measured gaps. They were 0.91 and 0.93 eV off (root mean square). Half of the valence offsets were within 0.38 eV, but 19 missed by over 1 eV, and the worst by 3.9 eV. Sorted afterwards, those with a face that is said to be made neutral by a partly filled plane, or with a warning of a field, did no better than predicting no change, and those with a gap of over 6 eV were about 1.2 eV off. The work and the dipole are unchecked. About a fifth of the library was added after this comparison: most of its magnets, ordered alloys and semimetals, every crystal of over 24 atoms, and those with Pr, Nd or a noble gas.", "properties": {"valence offset": {"bar": "missed, with a mean error in a change of 0.92 eV, against a bar of 0.35 and 1.76 for predicting no change", "least_change_taken_as_resolved": "0.95 eV"}, "conduction offset": {"bar": "missed, with a mean error in a change of 0.70 eV, against a bar of 0.35 and 1.42 for predicting no change", "least_change_taken_as_resolved": "0.95 eV"}}}, "known_limit": "Our DFT code often warns that a k-mesh, which is shifted off Γ, lacks the crystal's symmetry. For 107 bulk crystals with that warning, the HSE06 gaps were within 0.1 eV of VASP's. Its effect on the slabs is untested.", "warnings": ["Only those faces of MgB₇ that have small cells were tried, so it may have one of lower energy.", "Nothing tests how far the two crystals would react in time, or whether this interface could be grown. Other faces, endings or oxygen contents can give very different values."], "caution": "Some of these results are doubtful; see the notes after them.", "substrate": {"formula": "TiS2", "space_group": "P-3m1", "lattice_lengths_A": [3.412, 3.412, 5.724], "face": "(0001)", "cells_in_the_ending": 1, "outer_planes_before_relaxing": "S, Ti at 1.4 Å, S at 2.8 Å", "on_the_relaxed_bare_face": "each element's outermost atom lies at a depth of 0.0 Å for S and 1.4 Å for Ti", "hse06_gap_eV": 0.61, "r2scan_rvv10_gap_without_spin_orbit_coupling_eV": 0.12, "spin_orbit_coupling_included": false, "bare_ionisation_energy_eV": 6.28, "bare_electron_affinity_eV": 5.67}, "film": {"formula": "MgB7", "space_group": "Imma", "lattice_lengths_A": [5.954, 10.416, 8.092], "face": "(001)", "cells_in_the_ending": 1, "outer_planes_before_relaxing": "Mg, B₆ at 0.7 Å, MgB₂ at 1.0 Å, B₆ at 1.7 Å (the cut goes through a plane of Mg₂, and leaves it partly filled, with Mg)", "on_the_relaxed_bare_face": "each element's outermost atom lies at a depth of 0.0 Å for Mg and 0.9 Å for B", "note": "The lattice lengths are the unstrained crystal's, and the bare levels the strained film's.", "hse06_gap_eV": 2.15, "r2scan_rvv10_gap_without_spin_orbit_coupling_eV": 1.67, "spin_orbit_coupling_included": false, "bare_ionisation_energy_eV": 5.29, "bare_electron_affinity_eV": 3.14}, "fit": "1 cell of MgB₇(001) on 6 of TiS₂(0001), with [100] along [1-100], in 60.5 Å² and 200 atoms; the film is strained by −0.8% and −1.7% in the plane and +0.5% along its normal", "values": {"valence_offset_eV": -0.93, "conduction_offset_eV": 0.6, "work_of_separation_J_per_m2": 1.43, "shortest_distance_across_A": 1.85, "interface_dipole_eV": -1.92, "alignment": "straddling (type I), with the lower conduction edge in TiS₂ and the higher valence edge in TiS₂"}, "standard_errors": {}, "definitions": {"valence_offset_eV": "The film's valence edge less the substrate's.", "conduction_offset_eV": "The film's conduction edge less the substrate's.", "work_of_separation_J_per_m2": "The energy to part the interface into two relaxed slabs, with the film still strained.", "shortest_distance_across_A": "The shortest distance between an atom of the substrate and one of the film.", "interface_dipole_eV": "How far joining raises the film's levels against the substrate's, from where a common vacuum level puts them."}, "search": ["the learned potential PET-MAD, with D3's dispersion, relaxed 32 placings, and has a work of separation of 1.73 J/m² for this one", "TiS₂ ends, before relaxing and in one cell of its face, in S, Ti at 1.4 Å, S at 2.8 Å", "MgB₇ ends, before relaxing and in one cell of its face, in Mg, B₆ at 0.7 Å, MgB₂ at 1.0 Å, B₆ at 1.7 Å (the cut goes through a plane of Mg₂, and leaves it partly filled, with Mg)"], "other_endings": [], "bonding": "shortest distance across 1.85 Å (B–S, the film's atom first); contacts within 1.17 times their covalent radii and 0.7 Å of both atoms' shortest: B–S 8.3 per nm² at 1.85–2.08 Å, Mg–S 8.3 per nm² at 2.41–2.62 Å, B–Ti 1.7 per nm² at 2.63 Å, Mg–Ti 3.3 per nm² at 2.94–3.15 Å", "structure": {"cell_A": [[0.0, 5.91, 0.0], [-10.237, 0.0, 0.0], [0.0, 0.0, 51.2]], "symbols": "S Ti S S Ti S S Ti S S Ti S S Ti S S Ti S S Ti S S Ti S S Ti S S Ti S S Ti S S Ti S S Ti S S Ti S S Ti S S Ti S S Ti S S Ti S S Ti S S Ti S S Ti S S Ti S S Ti S S Ti S Mg B B B B B B Mg B B B B B B B B B B B B B B B B Mg B B B B B B Mg Mg B B B B B B Mg B B B B B B B B B B B B B B B B Mg B B B B B B Mg Mg B B B B B B Mg B B B B B B B B B B B B B B B B Mg B B B B B B Mg Mg B B B B B B Mg B B B B B B B B B B B B B B B B Mg B B B B B B Mg", "substrate_atoms": 72, "positions_from_the_learned_potential_A": [[-5.12, 0.98, 6.85], [-6.83, 5.9, 8.26], [-6.83, 1.97, 9.66], [-5.12, 0.98, 12.57], [-6.82, 0.0, 13.98], [-6.82, 1.97, 15.39], [-5.12, 0.98, 18.3], [-6.82, 0.0, 19.7], [-6.82, 1.97, 21.11], [-4.88, 0.88, 24.26], [-6.92, 0.06, 25.2], [-6.94, 1.97, 26.65], [-6.83, 3.93, 6.85], [-8.54, 2.94, 8.26], [-8.53, 4.92, 9.66], [-6.82, 3.94, 12.57], [-8.53, 2.96, 13.98], [-8.53, 4.93, 15.39], [-6.82, 3.94, 18.3], [-8.53, 2.96, 19.7], [-8.53, 4.93, 21.11], [-6.68, 3.92, 23.85], [-8.35, 2.97, 25.08], [-8.5, 4.71, 26.73], [-1.71, 0.98, 6.85], [-3.42, 5.9, 8.26], [-3.41, 1.97, 9.66], [-1.71, 0.98, 12.57], [-3.41, 0.0, 13.98], [-3.41, 1.97, 15.39], [-1.71, 0.98, 18.3], [-3.41, 0.0, 19.7], [-3.41, 1.97, 21.11], [-1.74, 1.13, 24.6], [-3.32, 0.11, 26.27], [-3.53, 2.44, 27.3], [-3.41, 3.93, 6.85], [-5.12, 2.94, 8.26], [-5.12, 4.92, 9.66], [-3.41, 3.94, 12.57], [-5.12, 2.96, 13.98], [-5.12, 4.93, 15.39], [-3.41, 3.94, 18.3], [-5.12, 2.96, 19.7], [-5.12, 4.93, 21.11], [-3.35, 4.19, 24.48], [-5.11, 2.86, 25.37], [-5.38, 4.82, 26.82], [-8.53, 0.98, 6.85], [-0.0, 5.9, 8.26], [-0.0, 1.97, 9.66], [-8.53, 0.98, 12.57], [0.0, 0.0, 13.98], [-0.0, 1.97, 15.39], [-8.53, 0.98, 18.3], [0.0, 0.0, 19.7], [-0.0, 1.97, 21.11], [-8.6, 0.97, 23.84], [-10.11, 5.74, 25.25], [-0.26, 2.27, 27.49], [-0.0, 3.93, 6.85], [-1.71, 2.94, 8.26], [-1.71, 4.92, 9.66], [-0.0, 3.94, 12.57], [-1.71, 2.96, 13.98], [-1.71, 4.93, 15.39], [-0.0, 3.94, 18.3], [-1.71, 2.96, 19.7], [-1.71, 4.93, 21.11], [-0.11, 3.85, 24.04], [-1.71, 3.16, 25.77], [-1.19, 5.29, 27.17], [-7.04, 2.76, 44.35], [-8.81, 1.5, 43.69], [-5.26, 1.5, 43.69], [-10.23, 0.66, 43.51], [-3.81, 2.35, 43.53], [-0.02, 2.34, 43.52], [-3.84, 0.66, 43.51], [-1.93, 4.34, 43.45], [-6.21, 4.47, 43.08], [-7.86, 4.47, 43.08], [-8.79, 3.02, 42.76], [-5.32, 5.9, 42.78], [-8.76, 5.9, 42.77], [-5.29, 3.02, 42.76], [-1.08, 1.49, 42.42], [-2.76, 1.49, 42.42], [-7.88, 1.5, 42.17], [-6.2, 1.5, 42.17], [-0.15, 5.9, 41.93], [-3.68, 3.0, 41.92], [-0.16, 3.0, 41.92], [-3.69, 5.9, 41.93], [-2.98, 4.45, 41.36], [-0.87, 4.45, 41.36], [-7.04, 4.47, 40.93], [-8.91, 2.42, 41.02], [-5.17, 0.57, 41.02], [-8.91, 0.57, 41.02], [-5.16, 2.42, 41.02], [-0.18, 1.5, 40.87], [-3.66, 1.5, 40.87], [-1.92, 0.03, 40.29], [-1.93, 2.98, 40.26], [-3.63, 4.45, 39.68], [-0.21, 4.46, 39.68], [-5.15, 3.52, 39.58], [-8.93, 5.39, 39.57], [-5.15, 5.39, 39.57], [-8.93, 3.52, 39.57], [-7.03, 1.48, 39.35], [-0.84, 1.51, 39.19], [-3.0, 1.49, 39.19], [-3.67, 0.0, 38.62], [-0.17, 2.99, 38.62], [-3.68, 2.99, 38.62], [-0.16, 0.01, 38.62], [-6.19, 4.46, 38.44], [-7.89, 4.45, 38.44], [-2.77, 4.45, 38.06], [-1.07, 4.45, 38.07], [-5.29, 2.99, 37.89], [-8.79, 0.01, 37.89], [-5.28, 0.01, 37.88], [-8.8, 2.99, 37.88], [-8.12, 1.49, 37.31], [-5.96, 1.51, 37.31], [-1.92, 1.48, 37.15], [-3.81, 5.37, 36.92], [-0.03, 3.53, 36.93], [-3.81, 3.52, 36.93], [-0.04, 5.39, 36.93], [-5.32, 4.45, 36.82], [-8.76, 4.46, 36.81], [-7.04, 2.98, 36.22], [-7.04, 0.02, 36.22], [-8.76, 1.5, 35.62], [-5.32, 1.5, 35.62], [-0.03, 0.58, 35.51], [-3.81, 2.42, 35.51], [-0.04, 2.43, 35.5], [-3.81, 0.57, 35.51], [-1.92, 4.44, 35.29], [-5.96, 4.46, 35.13], [-8.11, 4.44, 35.13], [-8.79, 2.96, 34.55], [-5.29, 0.04, 34.55], [-8.8, 0.03, 34.55], [-5.28, 2.96, 34.56], [-1.07, 1.5, 34.37], [-2.78, 1.5, 34.37], [-7.89, 1.5, 34.0], [-6.19, 1.5, 34.0], [-0.17, 0.04, 33.82], [-3.67, 2.96, 33.82], [-0.16, 2.96, 33.82], [-3.68, 0.03, 33.82], [-3.0, 4.45, 33.25], [-0.84, 4.46, 33.25], [-7.04, 4.6, 33.07], [-8.94, 2.45, 32.89], [-5.14, 0.57, 32.86], [-8.94, 0.58, 32.85], [-5.14, 2.44, 32.89], [-0.21, 1.49, 32.75], [-3.63, 1.5, 32.75], [-1.93, 0.02, 32.18], [-1.92, 2.98, 32.14], [-3.66, 4.45, 31.57], [-0.19, 4.45, 31.57], [-5.18, 3.55, 31.43], [-8.94, 5.42, 31.38], [-5.16, 5.4, 31.41], [-8.89, 3.56, 31.44], [-7.04, 1.72, 31.63], [-0.86, 1.47, 31.04], [-2.99, 1.49, 31.06], [-3.65, 5.9, 30.49], [-0.11, 2.94, 30.55], [-3.72, 2.95, 30.52], [-0.22, 5.89, 30.45], [-6.2, 4.5, 30.25], [-7.89, 4.5, 30.24], [-2.77, 4.38, 29.99], [-1.07, 4.34, 30.03], [-5.35, 2.98, 29.74], [-8.84, 0.05, 29.65], [-5.24, 0.06, 29.7], [-8.72, 2.98, 29.77], [-7.88, 1.53, 29.51], [-6.19, 1.54, 29.51], [-2.03, 1.2, 28.96], [-3.73, 5.32, 28.82], [-10.18, 3.42, 28.91], [-3.85, 3.52, 28.89], [-0.17, 5.16, 28.83], [-5.26, 4.49, 28.72], [-8.82, 4.46, 28.68], [-7.03, 0.08, 28.14]], "relaxed_positions_A": [[-5.12, 0.98, 6.85], [-6.83, 5.9, 8.26], [-6.83, 1.97, 9.66], [-5.12, 0.98, 12.57], [-6.82, 0.0, 13.98], [-6.82, 1.97, 15.39], [-5.12, 0.98, 18.3], [-6.82, 0.0, 19.7], [-6.82, 1.97, 21.11], [-4.9, 0.9, 24.28], [-7.0, 0.05, 25.16], [-6.99, 2.04, 26.56], [-6.83, 3.93, 6.85], [-8.54, 2.94, 8.26], [-8.53, 4.92, 9.66], [-6.82, 3.94, 12.57], [-8.53, 2.96, 13.98], [-8.53, 4.93, 15.39], [-6.82, 3.94, 18.3], [-8.53, 2.96, 19.7], [-8.53, 4.93, 21.11], [-6.62, 3.98, 23.8], [-8.35, 3.07, 24.99], [-8.49, 4.73, 26.71], [-1.71, 0.98, 6.85], [-3.42, 5.9, 8.26], [-3.41, 1.97, 9.66], [-1.71, 0.98, 12.57], [-3.41, 0.0, 13.98], [-3.41, 1.97, 15.39], [-1.71, 0.98, 18.3], [-3.41, 0.0, 19.7], [-3.41, 1.97, 21.11], [-1.72, 1.16, 24.63], [-3.31, 0.11, 26.37], [-3.57, 2.45, 27.32], [-3.41, 3.93, 6.85], [-5.12, 2.94, 8.26], [-5.12, 4.92, 9.66], [-3.41, 3.94, 12.57], [-5.12, 2.96, 13.98], [-5.12, 4.93, 15.39], [-3.41, 3.94, 18.3], [-5.12, 2.96, 19.7], [-5.12, 4.93, 21.11], [-3.37, 4.24, 24.54], [-5.07, 2.88, 25.37], [-5.4, 4.86, 26.85], [-8.53, 0.98, 6.85], [-0.0, 5.9, 8.26], [-0.0, 1.97, 9.66], [-8.53, 0.98, 12.57], [0.0, 0.0, 13.98], [0.0, 1.97, 15.39], [-8.53, 0.98, 18.3], [0.0, 0.0, 19.7], [0.0, 1.97, 21.11], [-8.64, 1.04, 23.81], [-10.12, 5.73, 25.25], [-0.31, 2.25, 27.58], [-0.0, 3.93, 6.85], [-1.71, 2.94, 8.26], [-1.71, 4.92, 9.66], [0.0, 3.94, 12.57], [-1.71, 2.96, 13.98], [-1.71, 4.93, 15.39], [0.0, 3.94, 18.3], [-1.71, 2.96, 19.7], [-1.71, 4.93, 21.11], [-0.18, 3.88, 24.02], [-1.71, 3.16, 25.81], [-1.16, 5.31, 27.19], [-7.04, 2.74, 44.41], [-8.82, 1.48, 43.74], [-5.27, 1.49, 43.74], [-10.24, 0.65, 43.56], [-3.82, 2.33, 43.58], [-0.03, 2.33, 43.57], [-3.85, 0.64, 43.57], [-1.94, 4.32, 43.5], [-6.22, 4.46, 43.13], [-7.87, 4.46, 43.13], [-8.79, 3.0, 42.81], [-5.33, 5.89, 42.83], [-8.76, 5.88, 42.82], [-5.29, 3.0, 42.81], [-1.09, 1.47, 42.47], [-2.76, 1.47, 42.47], [-7.88, 1.48, 42.22], [-6.2, 1.48, 42.22], [-0.16, 5.89, 41.98], [-3.68, 2.98, 41.97], [-0.17, 2.98, 41.98], [-3.69, 5.89, 41.98], [-2.98, 4.44, 41.41], [-0.87, 4.44, 41.41], [-7.05, 4.46, 40.98], [-8.92, 2.4, 41.07], [-5.17, 0.56, 41.08], [-8.92, 0.56, 41.08], [-5.17, 2.4, 41.07], [-0.18, 1.49, 40.92], [-3.67, 1.48, 40.92], [-1.92, 0.02, 40.34], [-1.93, 2.96, 40.31], [-3.64, 4.44, 39.73], [-0.21, 4.44, 39.73], [-5.16, 3.5, 39.63], [-8.94, 5.37, 39.63], [-5.15, 5.37, 39.62], [-8.94, 3.5, 39.63], [-7.04, 1.47, 39.41], [-0.85, 1.49, 39.24], [-3.0, 1.47, 39.24], [-3.67, -0.01, 38.67], [-0.18, 2.98, 38.67], [-3.69, 2.97, 38.67], [-0.17, -0.01, 38.67], [-6.19, 4.44, 38.49], [-7.9, 4.44, 38.49], [-2.78, 4.44, 38.12], [-1.07, 4.44, 38.12], [-5.3, 2.97, 37.94], [-8.79, -0.01, 37.94], [-5.28, -0.01, 37.94], [-8.81, 2.97, 37.93], [-8.13, 1.48, 37.36], [-5.96, 1.49, 37.36], [-1.93, 1.47, 37.2], [-3.81, 5.36, 36.98], [-0.04, 3.52, 36.98], [-3.81, 3.51, 36.98], [-0.04, 5.37, 36.98], [-5.32, 4.43, 36.87], [-8.76, 4.44, 36.87], [-7.05, 2.96, 36.27], [-7.05, 0.01, 36.27], [-8.76, 1.49, 35.68], [-5.33, 1.48, 35.67], [-0.04, 0.56, 35.56], [-3.82, 2.4, 35.56], [-0.04, 2.41, 35.56], [-3.81, 0.55, 35.56], [-1.92, 4.42, 35.34], [-5.97, 4.44, 35.18], [-8.12, 4.43, 35.18], [-8.79, 2.94, 34.6], [-5.3, 0.02, 34.6], [-8.81, 0.02, 34.61], [-5.28, 2.95, 34.61], [-1.08, 1.48, 34.42], [-2.78, 1.48, 34.42], [-7.9, 1.48, 34.05], [-6.19, 1.48, 34.05], [-0.18, 0.02, 33.87], [-3.68, 2.94, 33.87], [-0.16, 2.95, 33.87], [-3.69, 0.02, 33.87], [-3.01, 4.43, 33.3], [-0.84, 4.44, 33.3], [-7.05, 4.51, 33.12], [-8.94, 2.43, 32.93], [-5.14, 0.56, 32.91], [-8.95, 0.56, 32.91], [-5.14, 2.42, 32.93], [-0.22, 1.48, 32.8], [-3.64, 1.48, 32.8], [-1.93, 0.0, 32.2], [-1.92, 2.98, 32.16], [-3.66, 4.43, 31.61], [-0.19, 4.43, 31.61], [-5.19, 3.54, 31.47], [-8.94, 5.39, 31.44], [-5.16, 5.38, 31.46], [-8.9, 3.55, 31.49], [-7.04, 1.58, 31.67], [-0.84, 1.47, 31.1], [-3.03, 1.48, 31.12], [-3.67, 5.89, 30.54], [-0.1, 2.93, 30.6], [-3.73, 2.94, 30.55], [-0.2, 5.88, 30.5], [-6.21, 4.48, 30.32], [-7.89, 4.48, 30.31], [-2.78, 4.38, 30.02], [-1.07, 4.34, 30.06], [-5.37, 2.97, 29.78], [-8.82, 0.04, 29.71], [-5.28, 0.04, 29.76], [-8.71, 2.96, 29.81], [-7.88, 1.52, 29.57], [-6.21, 1.53, 29.56], [-2.04, 1.18, 29.04], [-3.77, 5.32, 28.86], [-10.18, 3.43, 28.96], [-3.88, 3.51, 28.93], [-0.12, 5.16, 28.87], [-5.29, 4.48, 28.77], [-8.8, 4.44, 28.75], [-7.06, 0.17, 28.1]], "largest_force_eV_per_A": 0.071}, "notes_on_the_results": {"warnings": ["Alone, the slab of MgB₇ has states deep in its gap, as a face that isn't fully reconstructed does. Its bare levels, the dipole and the work may therefore be far from a real surface's, and so may the line-up where the crystals hardly bond.", "The joined cell has next to no gap in r²SCAN, so the offsets depend on how the states there are filled.", "The crystals have begun to react or mix, and the values include that. These atoms have lost at least half of their shortest bonds to their own crystal, and are bonded to the other: 1 S of TiS₂ (from Ti to B)."]}, "run_times": ["structure search with the learned potential PET-MAD and D3 (200 atoms): 504 s on 16 vCPUs (AMD EPYC).", "r²SCAN+rVV10 potentials and edges of a bulk crystal in our DFT code, 2 runs (3 to 32 atoms): 9 to 11 s each on 16 vCPUs (Intel Xeon).", "HSE06 band edges of a bulk crystal in our DFT code, 2 runs (3 to 32 atoms): 12 to 22 s each on 16 vCPUs (Intel Xeon).", "r²SCAN+rVV10 relaxation of a slab in our DFT code, 3 runs (72 to 200 atoms): 63 to 656 s each on 16 vCPUs (AMD EPYC, Intel Xeon).", "r²SCAN+rVV10 single point of a slab in our DFT code, 3 runs (72 to 200 atoms): 24 to 210 s each on 16 vCPUs (AMD EPYC, Intel Xeon)."]}